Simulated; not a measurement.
{"formula": "Sr14Sn3P12", "space_group": "R3", "property": "Bader charges", "method": {"name": "r²SCAN+rVV10, with Bader's analysis of the density", "program": "our DFT code", "known_error": "In our tests on over 100 crystals, our DFT code's and VASP's mean charges of an element differed by 0.01 e in the median, and by about 0.3 e at most, in perchlorates, where our DFT code's match a calculation with all the electrons."}, "notes": ["Sites are numbered by element in the order of the structure's list, and are given only where an element's atoms differ by 0.05 e or more.", "A Bader charge is not an oxidation state: in a salt it's usually smaller, and in an alloy it also counts how the atoms share the space.", "Our own script averages the atoms' charges, and gives any maximum of the density on a bond between two like atoms of a non-metal or metalloid to those atoms.", "The values leave out spin–orbit coupling.", "The remaining notes are on the crystal's structure and ground state.", "The gap in r²SCAN+rVV10 is typically 20 to 30% too narrow, by our tests."], "structure": {"cell": {"a": 12.744, "c": 16.995}, "sites": [["Sr", "3a", 0, 0, 0], ["Sr", "3a", 0, 0, 0.2118], ["Sr", "9b", 0.0399, 0.4432, 0.8239], ["Sr", "9b", 0.0445, 0.5955, 0.0867], ["Sr", "9b", 0.0445, 0.5937, 0.5816], ["Sr", "9b", 0.0697, 0.4749, 0.3408], ["Sn", "3a", 0, 0, 0.3988], ["Sn", "3a", 0, 0, 0.565], ["Sn", "3a", 0, 0, 0.7926], ["P", "9b", 0.161, 0.71, 0.7677], ["P", "9b", 0.1689, 0.465, 0.0084], ["P", "9b", 0.1701, 0.7183, 0.2617], ["P", "9b", 0.1722, 0.4582, 0.5268]], "relaxed_in": "r²SCAN+rVV10", "starting_structure": "a guess, made by putting other elements into another crystal's structure, and relaxing or resizing it with learned potentials"}, "values": {"mean_charges_e": {"Sr": 1.41, "Sn": 0.47, "P": -1.76}, "charges_of_unlike_sites_e": {"Sr1": 1.38, "Sr2": 1.37, "Sr3": 1.41, "Sr4": 1.42, "Sr5": 1.4, "Sr6": 1.42, "Sn1": 0.41, "Sn2": 0.67, "Sn3": 0.33, "P1": -2.04, "P2": -1.65, "P3": -1.61, "P4": -1.75}, "mean_basin_volumes_Å3": {"Sr": 19.9, "Sn": 24.9, "P": 36.9}}, "ground_state": {"method": "r²SCAN+rVV10", "program": "our DFT code", "energy_above_hull_meV_per_atom": 0, "magnetic_order": "none"}, "run_times": {"this_property": ["Our DFT code, r²SCAN+rVV10 single point with Bader charges (29 atoms, 54 k-points): 36 s on 16 vCPUs (AMD EPYC)."]}}